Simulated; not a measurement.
{"material": "Fm-3m AcH₂(110) on Fd-3m MgAl₂O₄(110)", "family": "metals on semiconductors and insulators", "design": {"substrate": "MgAl2O4", "film": "AcH2", "fit": 1}, "method": "One abrupt interface between two stoichiometric slabs in vacuum, at 0 K, with the film strained to the substrate. Indices are on the axes of each space group's standard setting. Each crystal was relaxed beforehand in r²SCAN+rVV10 in VASP. The learned potential PET-MAD ranked its faces and endings, and with D3 chose the arrangement, and but for magnetic metals and some other magnets set the film's thinning and inner displacements and each slab's far face, which DFT holds as they are. r²SCAN+rVV10 in our DFT code (PAW, 480 eV, dipole correction) relaxed up to 6 Å on each side of the interface, and the same atoms of each slab alone, for up to three pairs of endings. The values are those of the pair with the highest work of separation less the cost of its two cuts, which is the potential's less what the bare slabs gain in DFT. Band edges are those of the unstrained bulk crystals in HSE06, plus any spin–orbit shift from r²SCAN in VASP, lined up by the atoms' potentials in each slab's middle, and followed to the interface along any field there.", "check_against_measurements": {"summary": "The barriers were compared with published measurements on 249 pairs, whatever face was measured and with a pair's two barriers related by its measured gap, and were 0.45 eV off for electrons and 0.53 for holes (root mean square), with the largest misses on wide gaps. Their differences between two substrates under one metal beat predicting none, though for electrons only narrowly without the gaps of over 5 eV, but those between two metals on one substrate didn't: they were 0.44 eV off against 0.38, though 70% of those measured at 0.2 eV or more had the right sign. The works were compared with those of 62 pairs, mostly from liquid drops on ceramics or glass and then raised by 28% (the median by which the solid metals' calculated surface energies exceed their liquids' measured surface tensions), and were 0.76 J/m² too high on average, most of all on nitrides, SiC and diamond, and their differences were worse than predicting none (1.04 against 0.54 J/m²). The dipole is unchecked. Where two metals' barriers were calculated to differ by 0.65 eV or more, the measured difference was typically a third of that, so a ranking of metals is the calculation's, and may not hold in real contacts. The 25 electron barriers that were calculated at 0.6 eV or less, with 1.5 eV or more for holes, were 0.5 eV too low on average. About a fifth of the library was added after this comparison: most of its magnets, ordered alloys and semimetals, every crystal of over 24 atoms, and those with Pr, Nd or a noble gas. Eleven electron barriers with those metals, seven of them Cr's, were then 0.77 eV off, or 0.43 without Cr on BN, which was 2.2 eV too low. Three more were stopped unfinished.", "properties": {"electron barrier": {"bar": "missed, with an error in a change of substrate of 0.63 eV, against a bar of 0.40 and 1.31 for predicting no change", "least_change_taken_as_resolved": "0.65 eV"}, "hole barrier": {"bar": "missed, with an error in a change of substrate of 0.80 eV, against a bar of 0.40 and 1.71 for predicting no change", "least_change_taken_as_resolved": "0.8 eV"}}, "failed": {"a barrier's change between two metals on one substrate": "an error of 0.44 eV, against a bar of 0.40 and 0.38 for predicting no change", "work of separation": "an error in a change of 1.04 J/m², against a bar of 0.45 and 0.54 for predicting no change"}}, "known_limit": "Against measurements of liquid metals on crystals with a gap, this method's works of separation did worse than predicting no change. They are those of ideal, clean faces, and can be many times the measured ones, above all on diamond, SiC and nitrides. Our DFT code often warns that a k-mesh, which is shifted off Γ, lacks the crystal's symmetry. For 107 bulk crystals with that warning, the HSE06 gaps were within 0.1 eV of VASP's. Its effect on the slabs is untested.", "warnings": ["Nothing tests how far the two crystals would react in time, or whether this interface could be grown. Other faces, endings or oxygen contents can give very different values."], "caution": "Some of these results are doubtful; see the notes after them.", "substrate": {"formula": "MgAl2O4", "space_group": "Fd-3m", "lattice_lengths_A": [8.062, 8.062, 8.062], "face": "(110)", "cells_in_the_ending": 1, "outer_planes_before_relaxing": "AlO, O at 0.3 Å, Mg₂Al₂O₄ at 1.6 Å, Al₂O₂ at 2.9 Å (the cut goes through a plane of Al₂O₂, and leaves it partly filled, with AlO)", "on_the_relaxed_bare_face": "each element's outermost atom lies at a depth of 0.0 Å for O, 0.3 Å for Al and 1.2 Å for Mg", "hse06_gap_eV": 7.27, "r2scan_rvv10_gap_without_spin_orbit_coupling_eV": 6.22, "spin_orbit_coupling_included": false, "bare_ionisation_energy_eV": 8.0, "bare_electron_affinity_eV": 0.73}, "film": {"formula": "AcH2", "space_group": "Fm-3m", "lattice_lengths_A": [5.901, 5.901, 5.901], "face": "(110)", "cells_in_the_ending": 1, "outer_planes_before_relaxing": "AcH₂, AcH₂ at 2.1 Å", "on_the_relaxed_bare_face": "each element's outermost atom lies at a depth of 0.0 Å for H and 0.1 Å for Ac", "note": "The lattice lengths are the unstrained crystal's, and the bare levels the strained film's.", "bare_work_function_eV": 1.97}, "fit": "2 cells of AcH₂(110) on 1 of MgAl₂O₄(110), with [001] along [1-10], in 46.0 Å² and 134 atoms; the film is strained by −3.4% and −3.4% in the plane and +1.7% along its normal", "values": {"electron_barrier_eV": 2.03, "hole_barrier_eV": 5.24, "work_of_separation_J_per_m2": 1.27, "shortest_distance_across_A": 1.72, "interface_dipole_eV": -0.79}, "standard_errors": {}, "definitions": {"electron_barrier_eV": "The substrate's conduction edge less the Fermi level.", "hole_barrier_eV": "The Fermi level less the substrate's valence edge.", "work_of_separation_J_per_m2": "The energy to part the interface into two relaxed slabs, with the film still strained.", "shortest_distance_across_A": "The shortest distance between an atom of the substrate and one of the film.", "interface_dipole_eV": "How far joining raises the film's levels against the substrate's, from where a common vacuum level puts them."}, "search": ["the learned potential PET-MAD, with D3's dispersion, relaxed 32 placings, and has a work of separation of 1.44 J/m² for this one", "MgAl₂O₄ ends, before relaxing and in one cell of its face, in AlO, O at 0.3 Å, Mg₂Al₂O₄ at 1.6 Å, Al₂O₂ at 2.9 Å (the cut goes through a plane of Al₂O₂, and leaves it partly filled, with AlO)", "AcH₂ ends, before relaxing and in one cell of its face, in AcH₂, AcH₂ at 2.1 Å"], "other_endings": [], "bonding": "shortest distance across 1.72 Å (H–Al, the film's atom first); contacts within 1.17 times their covalent radii and 0.7 Å of both atoms' shortest: H–Al 2.2 per nm² at 1.72 Å, Ac–O 4.4 per nm² at 2.44–2.59 Å", "structure": {"cell_A": [[5.7, 0.0, 0.0], [0.0, 8.062, 0.0], [0.0, 0.0, 46.08]], "symbols": "O Al O Mg Mg Al Al O O O O O O Al Al O O Mg Mg Al Al O O O O O O Al Al O O Mg Mg Al Al O O O O O O Al Al O O Mg Mg Al Al O O O O O O Al Al O O Mg Mg Al Al O O O O O O Al Al O O Mg Mg Al Al O O O O O O Al Al O O Mg Mg Al Al O O O O O Al O Ac H H Ac H H Ac H H Ac H H Ac H H Ac H H Ac H H Ac H H Ac H H Ac H H Ac H H Ac H H", "substrate_atoms": 98, "positions_from_the_learned_potential_A": [[3.7, 4.55, 6.82], [3.01, 3.0, 7.15], [2.93, 1.2, 7.03], [2.95, 5.98, 8.02], [5.48, 4.13, 8.07], [1.57, 0.89, 8.3], [4.17, 0.88, 8.44], [4.21, 2.74, 8.48], [4.38, 7.2, 8.34], [1.48, 2.97, 8.08], [1.4, 7.17, 8.23], [2.78, 1.15, 9.64], [0.07, 0.91, 9.36], [0.06, 6.99, 9.51], [2.87, 3.04, 9.79], [2.86, 4.9, 9.77], [0.0, 5.12, 9.74], [0.01, 1.99, 11.02], [2.85, 7.97, 11.13], [4.29, 5.06, 11.06], [1.42, 5.05, 11.05], [1.26, 6.92, 11.05], [1.56, 3.14, 11.08], [4.46, 6.94, 11.07], [4.14, 3.13, 11.13], [5.7, 5.15, 12.34], [2.85, 4.93, 12.34], [2.85, 3.02, 12.49], [5.7, 7.05, 12.49], [0.0, 0.9, 12.64], [2.85, 1.12, 12.64], [2.85, 6.05, 13.91], [5.7, 4.03, 13.91], [1.43, 1.01, 13.91], [4.28, 1.01, 13.91], [4.12, 2.91, 13.91], [4.43, 7.16, 13.91], [1.58, 2.91, 13.91], [1.27, 7.16, 13.91], [2.85, 1.12, 15.19], [5.7, 0.9, 15.19], [0.0, 7.05, 15.34], [2.85, 3.02, 15.34], [2.85, 4.93, 15.49], [5.7, 5.15, 15.49], [5.7, 2.02, 16.76], [2.85, 0.0, 16.76], [4.28, 5.04, 16.76], [1.43, 5.04, 16.76], [1.27, 6.95, 16.76], [1.58, 3.13, 16.76], [4.43, 6.95, 16.76], [4.12, 3.13, 16.76], [0.0, 5.15, 18.04], [2.85, 4.93, 18.04], [2.85, 3.02, 18.19], [0.0, 7.05, 18.19], [5.7, 0.9, 18.34], [2.85, 1.12, 18.34], [2.85, 6.05, 19.61], [0.0, 4.03, 19.61], [1.43, 1.01, 19.61], [4.28, 1.01, 19.61], [4.12, 2.91, 19.61], [4.43, 7.16, 19.61], [1.58, 2.91, 19.61], [1.27, 7.16, 19.61], [2.85, 1.12, 20.89], [0.0, 0.9, 20.89], [0.0, 7.05, 21.04], [2.85, 3.02, 21.04], [2.85, 4.93, 21.19], [0.0, 5.15, 21.19], [0.01, 2.01, 22.46], [2.85, 7.98, 22.37], [4.28, 5.06, 22.45], [1.42, 5.05, 22.46], [1.26, 6.92, 22.48], [1.57, 3.15, 22.46], [4.45, 6.94, 22.49], [4.13, 3.14, 22.43], [0.01, 5.12, 23.79], [2.86, 4.91, 23.76], [2.86, 3.05, 23.77], [0.05, 6.99, 23.99], [0.06, 0.94, 24.14], [2.79, 1.15, 23.89], [2.94, 6.04, 25.39], [5.52, 4.07, 25.4], [1.56, 0.89, 25.2], [4.18, 0.9, 25.05], [4.17, 2.74, 25.14], [4.41, 7.23, 25.24], [1.51, 2.93, 25.44], [1.39, 7.18, 25.28], [2.94, 1.11, 26.5], [2.95, 3.01, 26.51], [3.72, 4.67, 26.61], [1.13, 6.88, 39.26], [2.48, 4.87, 39.22], [5.47, 4.87, 39.23], [3.98, 4.87, 37.22], [5.46, 6.88, 37.27], [2.49, 6.88, 37.27], [1.13, 6.88, 35.13], [2.57, 4.87, 35.13], [5.38, 4.87, 35.14], [3.98, 4.86, 33.07], [5.42, 6.89, 33.07], [2.54, 6.89, 33.07], [1.13, 6.9, 30.99], [2.55, 4.86, 31.0], [5.42, 4.87, 31.02], [4.0, 4.91, 29.0], [5.33, 6.9, 29.0], [2.59, 6.86, 28.99], [1.13, 2.85, 39.26], [2.48, 0.84, 39.22], [5.47, 0.84, 39.23], [3.98, 0.84, 37.22], [5.46, 2.85, 37.27], [2.49, 2.85, 37.27], [1.13, 2.85, 35.13], [2.57, 0.84, 35.13], [5.38, 0.84, 35.14], [3.98, 0.84, 33.04], [5.45, 2.85, 33.02], [2.51, 2.85, 33.03], [1.12, 2.84, 30.95], [2.59, 0.85, 30.91], [5.36, 0.85, 30.92], [3.94, 0.78, 28.88], [5.37, 2.84, 28.76], [2.64, 2.95, 28.2]], "relaxed_positions_A": [[3.7, 4.55, 6.82], [3.01, 3.0, 7.15], [2.93, 1.2, 7.03], [2.95, 5.98, 8.02], [5.48, 4.13, 8.07], [1.57, 0.89, 8.3], [4.17, 0.88, 8.44], [4.21, 2.74, 8.48], [4.38, 7.2, 8.34], [1.48, 2.97, 8.08], [1.4, 7.17, 8.23], [2.78, 1.15, 9.64], [0.07, 0.91, 9.36], [0.06, 6.99, 9.51], [2.87, 3.04, 9.79], [2.86, 4.9, 9.77], [0.0, 5.12, 9.74], [0.01, 1.99, 11.02], [2.85, 7.97, 11.13], [4.29, 5.06, 11.06], [1.42, 5.05, 11.05], [1.26, 6.92, 11.05], [1.56, 3.14, 11.08], [4.46, 6.94, 11.07], [4.14, 3.13, 11.13], [5.7, 5.15, 12.34], [2.85, 4.93, 12.34], [2.85, 3.02, 12.49], [5.7, 7.05, 12.49], [0.0, 0.9, 12.64], [2.85, 1.12, 12.64], [2.85, 6.05, 13.91], [5.7, 4.03, 13.91], [1.43, 1.01, 13.91], [4.28, 1.01, 13.91], [4.12, 2.91, 13.91], [4.43, 7.16, 13.91], [1.58, 2.91, 13.91], [1.27, 7.16, 13.91], [2.85, 1.12, 15.19], [5.7, 0.9, 15.19], [0.0, 7.05, 15.34], [2.85, 3.02, 15.34], [2.85, 4.93, 15.49], [5.7, 5.15, 15.49], [5.7, 2.02, 16.76], [2.85, 0.0, 16.76], [4.28, 5.04, 16.76], [1.43, 5.04, 16.76], [1.27, 6.95, 16.76], [1.58, 3.13, 16.76], [4.43, 6.95, 16.76], [4.12, 3.13, 16.76], [0.0, 5.15, 18.04], [2.85, 4.93, 18.04], [2.85, 3.02, 18.19], [0.0, 7.05, 18.19], [5.7, 0.9, 18.34], [2.85, 1.12, 18.34], [2.85, 6.05, 19.61], [0.0, 4.03, 19.61], [1.43, 1.01, 19.61], [4.28, 1.01, 19.61], [4.12, 2.91, 19.61], [4.43, 7.16, 19.61], [1.58, 2.91, 19.61], [1.27, 7.16, 19.61], [2.85, 1.12, 20.89], [0.0, 0.9, 20.89], [0.0, 7.05, 21.04], [2.85, 3.02, 21.04], [2.85, 4.93, 21.19], [0.0, 5.15, 21.19], [0.01, 2.01, 22.48], [2.85, 7.98, 22.4], [4.29, 5.05, 22.47], [1.42, 5.04, 22.48], [1.26, 6.92, 22.46], [1.57, 3.14, 22.45], [4.46, 6.94, 22.46], [4.13, 3.14, 22.43], [0.01, 5.11, 23.79], [2.86, 4.92, 23.75], [2.85, 3.05, 23.81], [0.06, 6.99, 24.0], [0.08, 0.93, 24.13], [2.81, 1.15, 23.88], [2.95, 6.03, 25.42], [5.54, 4.08, 25.46], [1.58, 0.9, 25.2], [4.2, 0.91, 25.06], [4.19, 2.75, 25.14], [4.41, 7.23, 25.21], [1.55, 2.93, 25.38], [1.41, 7.19, 25.25], [2.96, 1.11, 26.49], [2.96, 3.01, 26.53], [3.72, 4.66, 26.63], [1.09, 6.89, 39.35], [2.44, 4.87, 39.31], [5.44, 4.87, 39.32], [3.94, 4.87, 37.31], [5.42, 6.89, 37.36], [2.46, 6.89, 37.36], [1.09, 6.89, 35.22], [2.53, 4.87, 35.22], [5.34, 4.87, 35.23], [3.94, 4.86, 33.13], [5.41, 6.89, 33.14], [2.48, 6.89, 33.14], [1.09, 6.89, 31.02], [2.53, 4.86, 31.03], [5.38, 4.87, 31.08], [3.98, 4.93, 29.04], [5.34, 6.92, 29.02], [2.49, 6.85, 28.98], [1.09, 2.86, 39.35], [2.44, 0.84, 39.31], [5.44, 0.84, 39.32], [3.94, 0.84, 37.31], [5.42, 2.86, 37.36], [2.46, 2.86, 37.36], [1.09, 2.86, 35.22], [2.53, 0.84, 35.22], [5.34, 0.84, 35.23], [3.94, 0.85, 33.08], [5.46, 2.86, 33.05], [2.43, 2.86, 33.08], [1.06, 2.85, 30.95], [2.56, 0.86, 30.92], [5.31, 0.84, 30.94], [3.88, 0.76, 28.89], [5.33, 2.81, 28.7], [2.61, 2.94, 28.21]], "largest_force_eV_per_A": 0.056}, "notes_on_the_results": {"warnings": ["MgAl₂O₄'s bare levels, and so the dipole, are those of its partly filled plane, and may be far from a real surface's. So may the line-up, where the crystals hardly bond."]}, "run_times": ["structure search with the learned potential PET-MAD and D3 (134 atoms): 332 s on 16 vCPUs (Intel Xeon).", "r²SCAN+rVV10 potentials and edges of a bulk crystal in our DFT code (14 atoms): 4 s on 16 vCPUs (AMD EPYC).", "HSE06 band edges of a bulk crystal in our DFT code (14 atoms): 11 s on 16 vCPUs (Intel Xeon).", "r²SCAN+rVV10 relaxation of a slab in our DFT code, 2 runs (36 to 134 atoms): 168 to 2,621 s each on 16 vCPUs (Intel Xeon).", "r²SCAN+rVV10 single point of a slab in our DFT code, 2 runs (36 to 134 atoms): 79 to 1,385 s each on 16 vCPUs (Intel Xeon).", "r²SCAN+rVV10 relaxation of a slab in our DFT code (98 atoms): 88 s on 16 vCPUs (Intel Xeon).", "r²SCAN+rVV10 single point of a slab in our DFT code (98 atoms): 103 s on 16 vCPUs (Intel Xeon)."]}